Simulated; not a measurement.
{"material": "amorphous Ge₂₀Si₉S₇₁", "family": "chalcogenide glasses", "design": {"Ge": 20, "As": 0, "Sb": 0, "Si": 9, "Ga": 0, "chalcogens": {"S": 100}}, "nominal_atomic_percent": {"Ge": 20, "Si": 9, "S": 71.0}, "method": "One small cell of this glass, which a learned potential quenched from the melt. r²SCAN-D3 in the DFT code relaxed the atoms without spin, in a cell whose volume the potential had set, and HSE06 was run on the result. A gap lies between a cell's highest filled and lowest empty levels at Γ. The gap without tail states leaves about four orbitals per hundred atoms out of each band. The formation energy is from the elements' crystals, with no correction. The quench is many orders of magnitude faster than any real melt's, and the glass has no hydrogen or pores, so a deposited film may be denser or lighter. This composition may crystallise or unmix when it is really melted. In tests r²SCAN-D3 lowered the potential's resting cells by 20 to 75 meV/atom, so the potential's structures are approximate.", "check_against_measurements": "None of these values has been checked against measurements.", "atoms_in_the_cell": {"Ge": 16, "S": 56, "Si": 7}, "shows_crystalline_order": false, "formation_energy_ev_per_atom": -0.329, "r2scan_gap_ev": 2.003, "r2scan_gap_without_tail_states_ev": 2.519, "hse06_gap_ev": 2.705, "hse06_gap_without_tail_states_ev": 3.282, "relaxation": {"converged": true, "steps": 9, "energy_change_ev": -0.915, "largest_force_left_ev_per_angstrom": 0.046}, "structure_from_the_learned_potential": {"cubic_cell_side_angstrom": 13.575, "positions_angstrom": {"Ge": [[7.548, 3.891, 1.238], [13.238, 2.15, 1.225], [10.858, 10.911, 0.526], [11.675, 3.252, 3.995], [13.28, 8.769, 7.346], [8.542, 10.04, 3.069], [0.622, 8.458, 3.868], [1.348, 6.755, 0.987], [9.783, 5.748, 10.376], [11.195, 11.41, 7.421], [3.926, 0.219, 12.989], [0.384, 9.4, 12.466], [11.489, 3.356, 8.83], [6.529, 6.305, 10.704], [7.77, 12.249, 1.47], [7.698, 12.415, 9.459]], "S": [[11.646, 6.95, 10.655], [4.387, 11.746, 12.196], [11.833, 3.788, 1.862], [1.033, 3.388, 13.475], [10.305, 3.611, 10.698], [0.895, 13.486, 5.814], [4.877, 5.102, 11.602], [2.667, 7.52, 3.946], [1.888, 4.569, 1.342], [12.029, 0.537, 0.18], [11.745, 9.767, 12.367], [12.326, 12.431, 1.343], [8.383, 6.558, 11.907], [8.203, 8.726, 4.863], [0.996, 7.22, 12.384], [5.521, 8.314, 10.501], [8.698, 10.505, 10.419], [6.258, 9.058, 8.736], [6.581, 0.56, 1.151], [9.12, 12.368, 7.348], [1.338, 10.529, 10.76], [0.052, 3.219, 5.067], [1.551, 10.453, 0.469], [10.364, 4.8, 4.921], [4.69, 1.887, 11.711], [7.806, 3.196, 12.721], [6.733, 10.297, 1.76], [4.59, 0.202, 1.551], [13.529, 2.66, 9.391], [7.184, 5.593, 4.977], [11.698, 11.352, 5.261], [8.603, 5.78, 1.743], [5.333, 3.952, 1.217], [1.732, 0.058, 12.642], [8.876, 5.873, 8.318], [11.346, 9.386, 8.3], [8.282, 9.176, 8.938], [11.94, 5.225, 7.664], [12.156, 13.008, 8.626], [13.167, 7.578, 2.081], [0.971, 10.682, 3.609], [8.296, 2.757, 2.987], [1.06, 10.519, 7.133], [11.392, 1.032, 4.138], [8.93, 12.231, 3.392], [6.743, 7.437, 4.162], [9.112, 12.05, 13.268], [10.32, 2.112, 7.4], [0.621, 4.462, 10.207], [12.816, 7.698, 5.456], [6.957, 5.277, 8.75], [1.086, 1.059, 2.595], [9.173, 0.443, 10.304], [3.188, 7.672, 1.955], [10.351, 9.28, 1.997], [0.862, 7.487, 8.768]], "Si": [[13.003, 6.024, 9.288], [8.668, 4.768, 3.634], [0.224, 11.486, 5.434], [5.688, 3.49, 12.738], [2.255, 11.572, 12.364], [10.205, 0.287, 8.5], [13.527, 1.179, 4.394]]}}, "structure_relaxed_by_dft": {"cubic_cell_side_angstrom": 13.575, "positions_angstrom": {"Ge": [[7.478, 3.845, 1.309], [13.279, 2.105, 1.143], [11.121, 10.914, 0.712], [11.789, 3.364, 3.9], [13.152, 8.874, 7.306], [8.684, 10.008, 3.158], [0.495, 8.425, 3.871], [1.374, 6.61, 1.036], [9.814, 5.815, 10.307], [11.138, 11.535, 7.51], [4.044, 0.155, 12.829], [0.573, 9.374, 12.635], [11.498, 3.358, 8.837], [6.486, 6.302, 10.676], [7.853, 11.955, 1.326], [7.473, 12.405, 9.346]], "S": [[11.623, 7.098, 10.522], [4.529, 11.745, 11.913], [12.036, 3.867, 1.767], [1.068, 3.208, 13.292], [10.415, 3.713, 10.749], [0.961, 13.515, 5.721], [4.893, 5.101, 11.658], [2.393, 7.253, 4.127], [1.994, 4.429, 1.079], [11.926, 0.533, 0.268], [11.93, 9.688, 12.588], [12.537, 12.484, 1.462], [8.396, 6.704, 11.769], [8.212, 8.923, 5.061], [1.219, 7.222, 12.477], [5.267, 8.187, 10.598], [8.417, 10.563, 10.369], [5.797, 9.092, 8.83], [6.741, 0.228, 0.731], [9.08, 12.498, 7.311], [1.362, 10.419, 10.802], [0.114, 3.299, 5.082], [1.959, 10.375, 0.463], [10.446, 4.885, 4.798], [4.702, 1.898, 11.618], [7.822, 3.197, 12.797], [7.009, 9.913, 1.653], [4.783, 0.104, 1.367], [0.021, 2.748, 9.311], [7.284, 5.711, 5.087], [11.646, 11.549, 5.338], [8.493, 5.787, 1.78], [5.266, 3.752, 1.226], [1.849, 13.539, 12.581], [8.827, 5.921, 8.289], [11.264, 9.488, 8.347], [7.829, 9.326, 8.822], [11.919, 5.207, 7.635], [11.932, 12.991, 8.98], [13.161, 7.52, 2.033], [0.839, 10.649, 3.575], [8.189, 2.785, 3.139], [0.993, 10.575, 7.117], [11.443, 1.15, 4.041], [8.731, 12.231, 3.365], [6.763, 7.574, 4.412], [9.398, 11.918, 13.287], [10.335, 2.117, 7.435], [0.482, 4.528, 10.288], [12.541, 7.902, 5.395], [7.011, 5.138, 8.856], [1.097, 1.104, 2.564], [8.795, 0.593, 10.29], [3.135, 7.437, 2.217], [10.641, 9.376, 2.284], [0.818, 7.512, 8.564]], "Si": [[12.98, 6.071, 9.23], [8.66, 4.808, 3.659], [0.187, 11.54, 5.395], [5.689, 3.438, 12.73], [2.432, 11.495, 12.279], [10.035, 0.382, 8.648], [13.555, 1.284, 4.375]]}}, "run_times": ["a learned potential's quench at 0.5 K/ps in LAMMPS, 4 melts to a run, 4 runs (400 atoms): 6,517 to 7,037 s each on 4 vCPUs (AMD EPYC).", "a learned potential's quench of 6 small cells in LAMMPS (80 atoms): 290 s on 4 vCPUs (AMD EPYC).", "r²SCAN-D3 relaxation, 6 runs (79 to 82 atoms): 73 to 349 s each on 16 vCPUs (AMD EPYC, Intel Xeon).", "r²SCAN-D3 single point, 6 runs (79 to 82 atoms): 10 to 14 s each on 16 vCPUs (AMD EPYC).", "HSE06 single point (80 atoms): 345 s on 16 vCPUs (AMD EPYC).", "HSE06 single point, 5 runs (79 to 82 atoms): 28 to 53 s each on 16 vCPUs (AMD EPYC, Intel Xeon)."]}